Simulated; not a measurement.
{"formula": "Fr2KZnF6", "space_group": "Fm-3m", "property": "band gap", "method": {"name": "HSE06, without phonons or spin–orbit coupling", "program": "The DFT code, with its own PAW data", "known_error": "We have no test on such magnets, and in our tests on 44 magnetic insulators of 3d metals HSE06 missed the measured gap by 0.7 eV on average."}, "notes": ["HSE06 with spin–orbit coupling isn't set up here for magnets.", "Spin–orbit coupling, which is left out, may change this gap.", "The remaining notes are on the crystal's structure and ground state.", "Nearly all the compounds of Fr from which the hull is built are copies of like elements' compounds, so a missing competing phase is likelier than usual.", "Without a U, r²SCAN can turn an insulating oxide or halide with moments into a metal.", "r²SCAN can give a metal moments that are too large, or that the real one lacks, and can choose the wrong order."], "caution": "The crystal's structure or ground state is in some doubt; see the notes after the results.", "structure": {"cell": {"a": 9.11}, "sites": [["Fr", "8c", 0.25, 0.25, 0.25], ["K", "4a", 0, 0, 0], ["Zn", "4b", 0.5, 0.5, 0.5], ["F", "24e", 0.2855, 0, 0]], "relaxed_in": "r²SCAN", "starting_structure": "a guess, made by putting other elements into another crystal's structure, with its cell estimated from like compounds, by learned potentials and a fit to DFT's volumes"}, "values": {"band_gap_eV": 0.95, "gap_type": null, "least_direct_gap_eV": null, "band_gap_with_spin_orbit_eV": null, "sizes_of_the_largest_moments_within_atomic_spheres_μB": {"Zn": 0.29, "F": 0.12}}, "ground_state": {"method": "r²SCAN", "program": "dft", "energy_above_hull_meV_per_atom": 0, "band_gap_eV": 0.0, "band_gap_with_spin_orbit_eV": 0.0, "magnetic_order": "ferromagnetic", "kind_of_order_is_decided_in_this_method": false}, "notes_on_the_results": {"notes": ["By itself the majority spin has a gap of 8.48 eV, and the minority spin one of 0.95.", "The band edges were sought over the whole zone, but the least direct gap wasn't.", "HSE06's state is the lowest that the DFT code found in a search among other orbitals, spin states and valences, in the ground state's cell and magnetic order.", "It lies 25 meV per atom below the state that HSE06 reaches without a search, which has no gap.", "Its orbitals appear to be complex ones, which carry currents even without spin–orbit coupling, since the DFT code gave up the symmetry between k and −k for them.", "Exact exchange can favour those in a structure that is held symmetric, whereas a distortion might favour real orbitals, with another gap.", "The search can miss a lower state, and doesn't try orders of the charges or orbitals that need a larger cell.", "The gap is from a k-mesh of 125 points, and changes by under 1% on one of 343.", "The structure was relaxed as a metal's, since r²SCAN leaves it no gap.", "The remaining notes are on the crystal's structure and ground state.", "The magnetic order is undecided, since the lowest states are too close to rank with confidence.", "The Zn ions lie on a symmetry axis and, by a rough count from the net moment, may have their d level partly filled. Uniform strains that split it led to no clearly lower state, but no run started from a Jahn–Teller distortion that alternates from ion to ion. So r²SCAN could have missed a gap that needs such a distortion, or an order of the orbitals or charges."]}, "run_times": {"this_property": ["HSE06 single point (10 atoms, 5×5×5 k-mesh, spin-polarised): 29 s on 16 vCPUs (Intel Xeon).", "HSE06 search for a lower state of the electrons (10 atoms, 5×5×5 k-mesh, spin-polarised): 11 min on 16 vCPUs (Intel Xeon).", "HSE06 single point with a search for the band edges (10 atoms, 5×5×5 k-mesh, spin-polarised): 4.3 min on 16 vCPUs (Intel Xeon).", "HSE06 single point with a search for the band edges, on a denser k-mesh (10 atoms, 7×7×7 k-mesh, spin-polarised): 4.4 min on 16 vCPUs (Intel Xeon).", "Together these used 5.4 vCPU-hours."]}}